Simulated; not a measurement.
{"formula": "RaGdF5", "space_group": "C2/c", "property": "relaxed structure and formation energy", "method": {"name": "r²SCAN", "program": "dft", "known_error": "On oxides and halides in our tests, it missed measured formation enthalpies by 0.07 eV per atom and volumes by 1% on average."}, "notes": ["DFT took every step of the relaxation. No distortion of lower symmetry was looked for, except any that an order of spins or orbitals brings, so the crystal may be unstable against one.", "The values with spin–orbit coupling rest on a further run, with no atom moved and the spins started along c. All the others leave it out.", "The hull is built from a list of measured and predicted phases of these elements, in the same method. Most of those were relaxed by a learned potential and then loosely by DFT, which in a few left the potential's cell as it was.", "A label such as F1 counts that element's sites, in the structure's order.", "The formation energy is relative to bcc Ra, ferromagnetic hcp Gd and F₂ molecules.", "Our list of phases has no other structure of this formula, so none was compared.", "Nearly all the compounds of Ra from which the hull is built are copies of like elements' compounds, so a missing competing phase is likelier than usual.", "Radium has no stable isotope, so this crystal is radioactive.", "The gap of a halide in r²SCAN is typically 25 to 35% too narrow, by our tests.", "With spin–orbit coupling a gap in r²SCAN is usually too narrow, so it needn't be nearer the real one than the gap without.", "r²SCAN can choose the wrong magnetic order, or give one to a crystal that really has none."], "caution": "Some of these results are doubtful; see the notes after them.", "structure": {"cell": {"a": 4.522, "b": 16.578, "c": 6.032, "beta": 92.45}, "sites": [["Ra", "4e", 0, 0.172, 0.25], ["Gd", "4e", 0, 0.4268, 0.25], ["F", "4e", 0, 0.8833, 0.25], ["F", "8f", 0.0118, 0.3173, 0.0138], ["F", "8f", 0.2247, 0.4659, 0.5909]], "relaxed_in": "r²SCAN", "before_relaxation": {"source": "a guess, made by putting other elements into another crystal's structure, with its cell estimated from like compounds, by learned potentials and a fit to DFT's volumes", "space_group": "C2/c", "cell": {"a": 4.524, "b": 16.59, "c": 6.067, "beta": 92.22}, "sites": [["Ra", "4e", 0, 0.174, 0.25], ["Gd", "4e", 0, 0.4253, 0.25], ["F", "4e", 0, 0.8796, 0.25], ["F", "8f", 0.0114, 0.3142, 0.008], ["F", "8f", 0.2286, 0.4638, 0.5963]]}}, "values": {"formation_energy_eV_per_atom": -4.291, "energy_above_hull_meV_per_atom": 0, "cohesive_energy_eV_per_atom": 5.7, "band_gap_eV": 6.35, "gap_is_direct": false, "least_direct_gap_eV": 6.66, "density_g_per_cm3": 7.03, "volume_Å3_per_atom": 16.13, "magnetic_order": "ferromagnetic", "kind_of_order_is_decided_in_this_method": false, "net_moment_μB_per_formula_unit": 7.0, "formation_energy_with_spin_orbit_eV_per_atom": -4.288, "band_gap_with_spin_orbit_eV": 6.09, "dimensions_of_bonding": 3, "is_polar": false, "nearest_neighbours_Å": {"Gd–F": 2.28, "Ra–F": 2.76}, "neighbours": {"Ra": "10 F (8 at 2.76 to 2.80 and 2 at 3.15 Å)", "Gd": "8 F at 2.28 to 2.37 Å [GdF₈ square antiprism]", "F1": "2 Gd at 2.37 Å (145° apart) and 2 Ra at 3.15 Å", "F2": "1 Gd at 2.31 Å and 3 Ra (1 at 2.76, 1 at 2.78 and 1 at 2.80 Å)", "F3": "2 Gd at 2.28 and 2.35 Å (114° apart) and 1 Ra at 2.76 Å"}, "shortest_distances_of_other_pairs_Å": {"Gd–Gd": 3.87}, "lowest_mixture_of_other_formulas": [{"formula": "RaGd2F8", "space_group": "C2/m", "share_of_atoms": 0.786, "formation_energy_eV_per_atom": -4.346, "structure_is_by_analogy": true}, {"formula": "RaF2", "space_group": "Fm-3m", "share_of_atoms": 0.214, "formation_energy_eV_per_atom": -4.072}], "energy_above_that_mixture_meV_per_atom": -3}, "notes_on_the_results": {"notes": ["The lowest orders that were compared lie within 1 meV per magnetic atom of each other, so in this method the crystal would order only below about 10 K, if at all, unless other pairs of spins couple more strongly.", "Through its 10 F, Ra shares faces with 2 Gd, edges with 6 Ra and 3 Gd, and corners with 2 Ra and 2 Gd. Through its 8 F, Gd shares faces with 2 Ra, edges with 3 Ra and 2 Gd, and corners with 2 Ra and 2 Gd.", "The relaxed crystal is itself among the listed phases, one built by analogy with a form of BaYF₅.", "The magnetic order is undecided, since the lowest states are too close to rank with confidence.", "The gap depends on the order: in r²SCAN and on the same k-points, another state, with opposed spins and no net moment, has a gap that is 0.08 eV wider.", "The band gap runs from the top of the valence bands at Γ in the majority spin to the bottom of the conduction bands at the zone-boundary point k = (0.5, 0.5, 0) in the other. The least direct gap within one spin lies at Γ. Here k is in the reciprocal axes of the conventional cell."]}, "run_times": {"relaxation_and_ground_state": ["r²SCAN single point, 4 runs (14 atoms, spin-polarised): from 67 s (40 k-points, light settings) to 82 s (40 k-points) on 4 vCPUs (Intel Xeon), summing to 5.0 min.", "r²SCAN single point, 9 runs (spin-polarised): from 21 s (28 atoms, 20 k-points, light settings) to 2.0 min (14 atoms, 162 k-points) on 16 vCPUs (Intel Xeon), summing to 7.5 min.", "r²SCAN relaxation (14 atoms, 40 k-points, spin-polarised, 8 steps): 98 s on 16 vCPUs (Intel Xeon).", "r²SCAN single point with band energies, 2 runs (14 atoms, 162 k-points, spin-polarised): 45 s (bands at 24 k-points) and 2.4 min (bands at 97 k-points) on 16 vCPUs (Intel Xeon).", "r²SCAN single point with band energies (14 atoms, 36 k-points, bands at 13 k-points, spin-polarised): 74 s on 4 vCPUs (Intel Xeon).", "r²SCAN+SOC single point with band energies, 2 runs (14 atoms, 36 k-points): 3.1 min (bands at 13 k-points) and 17 min (with a search for the band edges over many further k-points) on 16 vCPUs (Intel Xeon).", "Together these used 9.2 vCPU-hours."]}}